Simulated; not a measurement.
{"property": "segregation of a dopant, solute or vacancy to a planar fault", "host": "GaN", "host_structure": "wurtzite", "fault": "inversion domain boundary of the type IDB* on (1 0 -1 0)", "guest": "In on a site of Ga, neutral", "series": ["Guests on sites of Ga at the inversion domain boundary of the type IDB* on (1 0 -1 0) in wurtzite GaN"], "definition": "A segregation energy is that of the cell with the guest at a site, less that with it at the reference, 7.4 Å from the fault's middle. A negative one means that the fault binds the guest. The two elements change places across the boundary, and one side is shifted by c/2, so that as built no like atoms bond. The record is for this charge alone, which needn't be the stable one.", "method": "r²SCAN, with plane waves and PAW, in a fixed periodic cell of 288 sites, in which the faults lie 17 Å apart and the guest 9.6 Å from its images. The learned potential PET-MAD, which knows no charge, relaxed 24 starts, with the guest or its neighbours pushed off each site. r²SCAN relaxed every atom, from each ideal site, shaken and without symmetry. The plane waves faded out smoothly about a cutoff of 510 eV, with Gaussian smearing of 0.01 eV, and energies are taken to zero width. The k-mesh was 2×2×1, shifted off Γ. The DFT code's search for lower electronic states ran on each final structure, and included magnetic ones. HSE06 and PBEsol repeated the main sites as single points on r²SCAN's structures, at 480 and 480 eV. The structures were scaled by 1.000 for PBEsol, which brings the pure host to that functional's own volume. There is no spin–orbit coupling, and no vibration or temperature. Neighbours are listed out to 2.37 Å, or to 1.22 times the nearest one's distance if that is more.", "known_errors": "No segregation energy has been checked against a measurement. Wider or longer cells moved ten guests' energies by 0.003 eV (3%) on average, and at most by 0.019. A search with about three times the starts, and harder shakes, changed one of 32 cases drawn at random by over 0.01 eV: an interstitial H, by 0.08. None of those guests had a lone pair.", "segregation_energy_on_the_site_nearest_the_fault's_middle_eV": {"r2SCAN": 0.022, "HSE06": 0.032, "PBEsol": 0.017}, "agreement": "The methods agree on the sign. They span 0.015, or 63% of their mean size.", "lowest_site_near_the_fault": {"height_ang": -3.71, "segregation_energy_eV": {"r2SCAN": -0.008, "HSE06": -0.008, "PBEsol": -0.006}}, "sites": [{"height_ang": -0.98, "segregation_energy_eV": {"r2SCAN": 0.022, "HSE06": 0.032, "PBEsol": 0.017}, "r2SCAN": {"without_the_guest": {"neighbours_ang": "2 N at 1.928, 1 N at 1.948, 1 N at 1.982", "bader_charge_e": 1.67}, "neighbours_ang": "2 N at 2.083, 1 N at 2.104, 1 N at 2.182", "move_off_the_site_ang": 0.08, "bader_charge_e": 1.58, "gap_on_a_mesh_that_misses_the_band_edges_eV": 3.33}}, {"height_ang": -1.85, "segregation_energy_eV": {"r2SCAN": 0.098, "HSE06": 0.096, "PBEsol": 0.094}, "r2SCAN": {"without_the_guest": {"neighbours_ang": "2 N at 1.925, 1 N at 1.945, 1 N at 1.955", "bader_charge_e": 1.68}, "neighbours_ang": "2 N at 2.081, 1 N at 2.109, 1 N at 2.117", "move_off_the_site_ang": 0.0, "bader_charge_e": 1.6, "gap_on_a_mesh_that_misses_the_band_edges_eV": 3.34}}, {"height_ang": -3.71, "segregation_energy_eV": {"r2SCAN": -0.008, "HSE06": -0.008, "PBEsol": -0.006}, "r2SCAN": {"without_the_guest": {"neighbours_ang": "2 N at 1.944, 2 N at 1.952", "bader_charge_e": 1.67}, "neighbours_ang": "2 N at 2.103, 2 N at 2.115", "move_off_the_site_ang": 0.01, "bader_charge_e": 1.58, "gap_on_a_mesh_that_misses_the_band_edges_eV": 3.33}}, {"height_ang": -4.61, "segregation_energy_eV": {"r2SCAN": 0.002}, "r2SCAN": {"without_the_guest": {"neighbours_ang": "3 N at 1.945, 1 N at 1.955", "bader_charge_e": 1.67}, "neighbours_ang": "2 N at 2.102, 1 N at 2.110, 1 N at 2.117", "move_off_the_site_ang": 0.0, "bader_charge_e": 1.58, "gap_on_a_mesh_that_misses_the_band_edges_eV": 3.34}}, {"height_ang": -6.46, "segregation_energy_eV": {"r2SCAN": -0.001}, "r2SCAN": {"without_the_guest": {"neighbours_ang": "3 N at 1.946, 1 N at 1.953", "bader_charge_e": 1.67}, "neighbours_ang": "2 N at 2.103, 1 N at 2.109, 1 N at 2.116", "move_off_the_site_ang": 0.01, "bader_charge_e": 1.58, "gap_on_a_mesh_that_misses_the_band_edges_eV": 3.34}}, {"height_ang": -7.37, "role": "the reference", "stands_at_eV": 0.0, "r2SCAN": {"without_the_guest": {"neighbours_ang": "3 N at 1.945, 1 N at 1.954", "bader_charge_e": 1.67}, "neighbours_ang": "2 N at 2.103, 1 N at 2.108, 1 N at 2.116", "move_off_the_site_ang": 0.01, "bader_charge_e": 1.58, "gap_on_a_mesh_that_misses_the_band_edges_eV": 3.34}}], "relaxation_volume_at_the_reference_from_the_cell's_pressure_r2SCAN_ang3": 7.5, "clean_fault_r2SCAN": {"energy_mJ_per_m2": 323, "expansion_along_the_normal_ang": 0.044, "volume_for_each_site_ang3": 11.41}, "perfect_crystal_r2SCAN": {"space_group": "P6_3mc (186)", "unstrained_cell_to_which_the_indices_refer": {"a_ang": 3.184, "b_ang": 3.184, "c_ang": 5.184, "alpha": 90.0, "beta": 90.0, "gamma": 120.0}, "bulk_modulus_at_fixed_shape_and_sites_GPa": 197, "unstrained_gap_eV": 2.37}, "structures_r2SCAN": {"about": "The atoms are those nearest the guest, in Å from it, with z along the fault's normal.", "cell_ang": [[9.551, 0.0, 0.0], [0.0, 10.369, 0.0], [0.0, 0.0, 33.174]], "at_a_height_of_-0.98_ang": ["In 0.000 0.000 0.000", "N 1.728 0.610 -0.991", "N -1.728 0.610 -0.991", "N 0.000 -0.071 2.103", "N 0.000 -2.181 0.047", "Ga 0.000 -2.041 1.986", "N 0.000 3.090 -0.014", "Ga -1.624 2.534 -0.919", "Ga 1.624 2.534 -0.919", "Ga 3.211 -0.083 -0.014", "Ga -3.211 -0.083 -0.014", "Ga -1.617 -0.097 -2.783", "Ga 1.617 -0.097 -2.783", "Ga -1.595 -2.710 -0.880", "Ga 1.594 -2.710 -0.880", "Ga -1.610 0.602 2.873", "Ga 1.610 0.602 2.872"], "at_the_reference": ["In 0.000 0.000 0.000", "N 1.716 0.685 1.006", "N -1.716 0.685 1.006", "N 0.000 0.684 -1.994", "N 0.000 -2.116 0.001", "N 0.000 3.200 0.001", "Ga 3.208 -0.005 0.011", "Ga -3.209 -0.005 0.011", "Ga 1.616 2.616 0.940", "Ga -1.616 2.616 0.940", "Ga 0.000 2.616 -1.870", "Ga 0.000 -2.637 -1.859", "Ga 1.607 -2.638 0.933", "Ga -1.607 -2.638 0.933", "Ga 1.606 -0.005 -2.801", "Ga -1.606 -0.005 -2.801", "Ga 1.616 -0.003 2.803", "Ga -1.617 -0.003 2.803"]}, "run_times": ["r²SCAN relaxation of the perfect crystal, in the DFT code (4 atoms): 12 s on 8 vCPUs (AMD EPYC).", "a search of a boundary's structures on the learned potential PET-MAD (48 atoms): 48 s on 16 vCPUs (AMD EPYC).", "r²SCAN relaxation of a fault, with single points of it and of the perfect crystal, in the DFT code (48 atoms): 442 s on 16 vCPUs (AMD EPYC).", "a search of a guest's sites and forms on the learned potential PET-MAD (288 atoms): 106 s on 16 vCPUs (Intel Xeon).", "r²SCAN runs of the wide cell without a guest, in the DFT code, 2 runs (288 atoms): 25 to 311 s each on 16 vCPUs (AMD EPYC).", "r²SCAN relaxation and single point of a guest at one site, in the DFT code, 6 runs (288 atoms): 721 to 2,004 s each on 16 vCPUs (AMD EPYC, Intel Xeon).", "HSE06 single points on r²SCAN's structures, in the DFT code (288 atoms): 8,901 s on 32 vCPUs (Intel Xeon).", "PBEsol search for the perfect crystal's volume, in the DFT code (4 atoms): 4 s on 8 vCPUs (AMD EPYC).", "PBEsol single points on r²SCAN's structures, in the DFT code, 4 runs (288 atoms): 229 to 635 s each on 16 vCPUs (AMD EPYC 9755, Intel Xeon 6975P-C)."]}